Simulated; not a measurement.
{"title": "Ar dissolved in NiAl, between its sites and at its vacancies", "series": ["Ar in intermetallic compounds, at vacancies", "Ar in intermetallic compounds, between the sites", "Light impurities in NiAl, at Al vacancies", "Light impurities in NiAl, at Ni vacancies", "Light impurities in NiAl, between the sites"], "method": "Plane-wave PAW DFT in VASP 6.6.1, in a neutral periodic cell of the ideal crystal, of fixed size, with no spin–orbit coupling. The supercells have no spin, though PBEsol tested the guest's main structures for a moment. The learned potentials PET-OMat-S 1.0 and PET-MAD-S 1.6 proposed structures and shaped the optimiser's steps, and give none of the values. r²SCAN relaxed them with quicker settings: a coarse 2×2×2 k-mesh, a smearing of 0.2 eV, a cutoff of 400 eV, and softer PAW datasets, some with fewer semicore shells. Those also gave the guest's force constants, by central differences with the host held still. Its final energies are single points at 500 eV, with the recommended or harder datasets, on a 5×5×5 mesh in the coarse mesh's density (Harris's energy), extrapolated from a smearing of 0.1 eV to none. For those each structure was given any symmetry that it had within 0.1 Å, and stretched to those datasets' lattice, which was relaxed at 800 eV. r²SCAN+rVV10, PBEsol and RPBE gave single points at those structures on the coarse mesh, stretched to each one's own lattice (for r²SCAN+rVV10 only to first order, by the pressure), and take r²SCAN's correction for the mesh and its force constants. Each relaxed its own gases and elements.", "search": "Each potential relaxed the guest from starts all over the crystal and within 2.8 Å of each vacancy, and shook the lowest forms. Forms with a neighbour of another element in the vacancy, and the guest at that neighbour's site, were also sought. r²SCAN screened the unlike low ones by single points, and relaxed the likeliest. A lower form can be missed, and the guest meets no other defect or guest. Twenty random cases were searched again, harder and from another seed but with the same potentials. They gave no lower interstitial, and one trap that was 0.04 eV lower. ", "definitions": "A solution energy is that of putting one guest atom in the crystal, in the lowest form found, and is positive where that costs energy. It's static unless it has the zero-point energies, of the guest and the gas alone. At a vacancy the guest may take the empty site or lie beside it, and the removed atom joins its own pure element (face-centred cubic Al; face-centred cubic Ni), so those energies are lower in a crystal that is poor in that element, and the sites are not for one equilibrium. A binding energy is that gained when an interstitial guest meets a vacancy that is already there. A solubility is the guests per host atom in equilibrium with 1 bar of each named gas, for an ideal gas and guests that don't meet. Above about −2 it only says how far the guest's activity must fall for the solution to be dilute, and any compound that the guest forms with the host would cap it. Values at a temperature count the guest's own harmonic vibrations and its equivalent places, but not the host's vibrations, expansion, melting or changes of phase, which can be worth a decade or two. A relaxation volume is the defect's swelling of the crystal at a fixed shape: the rise in the cell's pressure times its volume, over the bulk modulus for an even scaling of the perfect crystal. A free crystal's can differ much where the crystal is anisotropic or its atoms shift under pressure, and a small one even in sign. The strain energy is roughly what the even swelling would release, and hasn't been taken off.", "known_errors": "We found no sound measurement for this sort of guest and host, so these values are unchecked. In tests, a still finer mesh moved solution and binding energies by up to 0.07 eV (6%) in eight cases, harder datasets at 600 eV by up to 0.04 eV (1%) in six, and a self-consistent density moved five solution energies by up to 0.03 eV (1%). Seventeen metals' vacancies were within 3% of a second program's. The fine mesh's own correction can be 0.6 eV (20 to 60%), so the other methods, which borrow it, aren't wholly independent. The cell's size wasn't tested. Relaxation volumes come from the coarse mesh, and were up to 12% off for five interstitials, and probably about 20% for copper's vacancy, though one doubtful test gave 50%.", "doubts": ["Some of these results are doubtful; see the notes after them."], "host": {"name": "NiAl", "structure": "CsCl type", "space_group": "Pm-3m (221)", "r²SCAN lattice constants, Å": [2.862, 2.862, 2.862], "r²SCAN bulk modulus, under a uniform stretch with no relaxation, GPa": 180, "supercell": "108 sites, about 12 Å or more from their images", "formation energy, eV per atom": {"r²SCAN": -0.69, "r²SCAN+rVV10": -0.69, "PBEsol": -0.68, "RPBE": -0.64}, "r²SCAN mean Bader charges, e": {"Ni": -1.88, "Al": 1.88}}, "forms": {"as an interstitial": {"solution energy, eV": {"from Ar gas": {"static": {"r²SCAN": 11.81, "r²SCAN+rVV10": 11.7, "PBEsol": 10.91, "RPBE": 11.29}, "with zero-point energies": {"r²SCAN": 11.86, "r²SCAN+rVV10": 11.75, "PBEsol": 10.96, "RPBE": 11.34}}}, "agreement": "r²SCAN, r²SCAN+rVV10, PBEsol and RPBE put the static solution energy from Ar gas from 10.91 to 11.81 eV, a spread of 8% of r²SCAN's value.", "log₁₀ of the solubility in this form": {"under Ar": {"100 °C": {"r²SCAN": -166.2, "r²SCAN+rVV10": -164.7, "PBEsol": -154.0, "RPBE": -159.1}, "400 °C": {"r²SCAN": -94.9, "r²SCAN+rVV10": -94.1, "PBEsol": -88.2, "RPBE": -91.0}, "800 °C": {"r²SCAN": -61.8, "r²SCAN+rVV10": -61.3, "PBEsol": -57.6, "RPBE": -59.4}}}, "r²SCAN's lowest form": {"form": "The guest lies 1.59 Å from the nearest site, which is one of Al.", "guest's nearest atoms' distances, Å": {"Ni": [2.12, 2.12, 2.74, 2.74], "Al": [2.19, 2.19]}, "guest's Bader charge, e": -0.51, "guest's Bader volume, Å³": 13.7, "quanta of the guest's vibrations, meV": [35, 36, 38], "relaxation volume, Å³": 29.3, "strain energy of the fixed cell, eV": 0.38, "atoms around the guest (x y z from it, Å)": "Ni 1.08 -1.82 0.00; Ni 1.08 1.82 0.00; Al -1.03 0.00 1.94; Al -1.03 0.00 -1.94; Ni -2.31 1.48 0.00; Ni -2.31 -1.48 0.00; Al 2.31 0.00 -1.50; Al 2.31 0.00 1.50; Al -0.69 -2.86 -1.42; Al -0.69 -2.86 1.42; Al -0.69 2.86 -1.42; Al -0.69 2.86 1.42; Ni 0.75 1.39 2.87; Ni 0.75 -1.39 2.87; Ni 0.75 1.39 -2.87; Ni 0.75 -1.39 -2.87"}}, "at the Al vacancy": {"lone vacancy's formation energy, eV": {"r²SCAN": 2.31, "r²SCAN+rVV10": 2.35, "PBEsol": 2.21, "RPBE": 2.06}, "solution energy, with the making of the vacancy, eV": {"from Ar gas": {"static": {"r²SCAN": 8.58, "r²SCAN+rVV10": 8.45, "PBEsol": 7.88, "RPBE": 8.16}, "with zero-point energies": {"r²SCAN": 8.61, "r²SCAN+rVV10": 8.48, "PBEsol": 7.91, "RPBE": 8.19}}}, "binding energy, eV": {"static": {"r²SCAN": 5.54, "r²SCAN+rVV10": 5.6, "PBEsol": 5.24, "RPBE": 5.19}, "with zero-point energies": {"r²SCAN": 5.56, "r²SCAN+rVV10": 5.62, "PBEsol": 5.26, "RPBE": 5.21}}, "agreement": "r²SCAN, r²SCAN+rVV10, PBEsol and RPBE put the static binding energy from 5.19 to 5.60 eV, a spread of 7% of r²SCAN's value.", "log₁₀ of the vacancies per host atom that would trap half of the guests": {"100 °C": {"r²SCAN": -73.8, "r²SCAN+rVV10": -74.6, "PBEsol": -69.8, "RPBE": -69.0}, "400 °C": {"r²SCAN": -40.4, "r²SCAN+rVV10": -40.8, "PBEsol": -38.2, "RPBE": -37.8}, "800 °C": {"r²SCAN": -24.9, "r²SCAN+rVV10": -25.2, "PBEsol": -23.5, "RPBE": -23.3}}, "the lone vacancy, in r²SCAN": "Its lowest form found isn't the plain one. Site with no atom of its own within 0.7 Å: Ni (2.5 Å from the emptied site). An atom of Ni (0.1 Å from the emptied site) stands on a site of Al.", "in r²SCAN": {"form": "The guest is on a site of Al, 0.0 Å from its centre.", "guest's nearest atoms' distances, Å": {"Ni": [2.64, 2.64, 2.64, 2.64, 2.64, 2.64, 2.64, 2.64], "Al": [2.93, 2.93, 2.93, 2.93, 2.93, 2.93]}, "guest's Bader charge, e": -0.22, "guest's Bader volume, Å³": 14.3, "quanta of the guest's vibrations, meV": [23, 23, 23], "relaxation volume, Å³": 11.5, "strain energy of the fixed cell, eV": 0.06, "atoms around the guest (x y z from it, Å)": "Ni 1.52 -1.52 -1.52; Ni -1.52 1.52 -1.52; Ni 1.52 1.52 1.52; Ni -1.52 -1.52 -1.52; Ni 1.52 -1.52 1.52; Ni -1.52 1.52 1.52; Ni -1.52 -1.52 1.52; Ni 1.52 1.52 -1.52; Al -2.93 0.00 0.00; Al 0.00 0.00 2.93; Al 0.00 -2.93 0.00; Al 0.00 0.00 -2.93; Al 2.93 0.00 0.00; Al 0.00 2.93 0.00"}}, "at the Ni vacancy": {"lone vacancy's formation energy, eV": {"r²SCAN": 1.12, "r²SCAN+rVV10": 1.15, "PBEsol": 1.15, "RPBE": 1.06}, "solution energy, with the making of the vacancy, eV": {"from Ar gas": {"static": {"r²SCAN": 8.57, "r²SCAN+rVV10": 8.43, "PBEsol": 7.81, "RPBE": 8.2}, "with zero-point energies": {"r²SCAN": 8.61, "r²SCAN+rVV10": 8.46, "PBEsol": 7.84, "RPBE": 8.24}}}, "binding energy, eV": {"static": {"r²SCAN": 4.35, "r²SCAN+rVV10": 4.42, "PBEsol": 4.25, "RPBE": 4.15}, "with zero-point energies": {"r²SCAN": 4.37, "r²SCAN+rVV10": 4.44, "PBEsol": 4.26, "RPBE": 4.16}}, "agreement": "r²SCAN, r²SCAN+rVV10, PBEsol and RPBE put the static binding energy from 4.15 to 4.42 eV, a spread of 6% of r²SCAN's value.", "log₁₀ of the vacancies per host atom that would trap half of the guests": {"100 °C": {"r²SCAN": -58.5, "r²SCAN+rVV10": -59.4, "PBEsol": -57.1, "RPBE": -55.8}, "400 °C": {"r²SCAN": -32.3, "r²SCAN+rVV10": -32.8, "PBEsol": -31.5, "RPBE": -30.8}, "800 °C": {"r²SCAN": -20.2, "r²SCAN+rVV10": -20.5, "PBEsol": -19.7, "RPBE": -19.2}}, "in r²SCAN": {"form": "The guest is on a site of Ni, 0.0 Å from its centre.", "guest's nearest atoms' distances, Å": {"Al": [2.65, 2.65, 2.65, 2.65, 2.65, 2.65, 2.65, 2.65], "Ni": [2.96, 2.96, 2.96, 2.96, 2.96, 2.96]}, "guest's Bader charge, e": -0.44, "guest's Bader volume, Å³": 15.4, "quanta of the guest's vibrations, meV": [25, 25, 25], "relaxation volume, Å³": 15.6, "strain energy of the fixed cell, eV": 0.11, "atoms around the guest (x y z from it, Å)": "Al -1.53 1.53 1.53; Al 1.53 -1.53 1.53; Al -1.53 -1.53 -1.53; Al -1.53 -1.53 1.53; Al 1.53 1.53 -1.53; Al 1.53 1.53 1.53; Al -1.53 1.53 -1.53; Al 1.53 -1.53 -1.53; Ni 0.00 0.00 2.96; Ni -2.96 0.00 0.00; Ni 0.00 -2.96 0.00; Ni 2.96 0.00 0.00; Ni 0.00 0.00 -2.96; Ni 0.00 2.96 0.00"}}}, "notes_on_the_results": {"doubts": ["The fixed cell holds 0.38 eV of strain with the lowest interstitial, and in a larger one its energy would probably be lower by half of that or more."]}, "run_times": ["a perfect crystal, relaxed in r²SCAN in VASP, 4 runs (1 to 2 atoms): 49 to 99 s each on 32 vCPUs (AMD EPYC).", "a perfect crystal, relaxed in PBEsol in VASP, 3 runs (1 to 2 atoms): 27 to 43 s each on 32 vCPUs (AMD EPYC, Intel Xeon).", "a perfect crystal, relaxed in RPBE in VASP, 3 runs (1 to 2 atoms): 27 to 74 s each on 32 vCPUs (AMD EPYC, Intel Xeon).", "a perfect crystal, relaxed in r²SCAN+rVV10 in VASP, 3 runs (1 to 2 atoms): 52 to 110 s each on 32 vCPUs (AMD EPYC, Intel Xeon).", "a reference gas, relaxed in r²SCAN in VASP, with its vibrations (1 atoms): 55 s on 16 vCPUs (AMD EPYC).", "a reference gas, relaxed in PBEsol in VASP, with its vibrations (1 atoms): 25 s on 16 vCPUs (Intel Xeon).", "a reference gas, relaxed in RPBE in VASP, with its vibrations (1 atoms): 31 s on 16 vCPUs (AMD EPYC).", "a reference gas, relaxed in r²SCAN+rVV10 in VASP, with its vibrations (1 atoms): 80 s on 16 vCPUs (Intel Xeon).", "single points in r²SCAN and r²SCAN+rVV10 in VASP, with Bader charges by critic2, and r²SCAN's levels on the fine mesh, 8 runs (107 to 109 atoms): 1,374 to 4,863 s each on 32 vCPUs (AMD EPYC, Intel Xeon).", "a PBEsol single point in VASP, on the coarse mesh, 8 runs (107 to 109 atoms): 462 to 860 s each on 16 vCPUs (AMD EPYC, Intel Xeon).", "a RPBE single point in VASP, on the coarse mesh, 8 runs (107 to 109 atoms): 502 to 937 s each on 16 vCPUs (AMD EPYC, Intel Xeon).", "a search for forms and paths with the learned potential PET-OMat-S 1.0, which only proposes structures (109 atoms): 388 s on 8 vCPUs (AMD EPYC).", "a search for forms and paths with the learned potential PET-MAD-S 1.6, which only proposes structures (109 atoms): 1,243 s on 8 vCPUs (AMD EPYC).", "the choice of the next runs, with any further paths from the learned potential PET-OMat-S 1.0, 3 runs: 2 to 4 s each on 4 vCPUs (AMD EPYC, Intel Xeon).", "a r²SCAN single point in VASP, to screen a proposed structure, 19 runs (107 to 109 atoms): 541 to 1,119 s each on 16 vCPUs (AMD EPYC, Intel Xeon).", "a r²SCAN relaxation in VASP, with the guest's force constants, 4 runs (108 to 109 atoms): 1,689 to 4,423 s each on 32 vCPUs (AMD EPYC, Intel Xeon).", "a r²SCAN search for a saddle in VASP, with the guest's force constants and a descent to its ends, 2 runs (109 atoms): 3,053 to 4,653 s each on 32 vCPUs (AMD EPYC).", "PBEsol single points in VASP, with and without spin, 4 runs (108 to 109 atoms): 1,204 to 1,751 s each on 16 vCPUs (AMD EPYC, Intel Xeon).", "a search for single sites' forms with the learned potential PET-MAD-S 1.6, which only proposes structures, 2 runs (107 atoms): 246 to 371 s each on 4 vCPUs (AMD EPYC).", "a search for single sites' forms with the learned potential PET-OMat-S 1.0, which only proposes structures, 2 runs (107 atoms): 236 to 317 s each on 4 vCPUs (AMD EPYC).", "a r²SCAN relaxation in VASP, 2 runs (107 atoms): 1,258 to 2,223 s each on 32 vCPUs (AMD EPYC).", "a search for the guest's forms at a vacancy with the learned potential PET-OMat-S 1.0, which only proposes structures, 4 runs (108 atoms): 74 to 225 s each on 8 vCPUs (AMD EPYC, Intel Xeon).", "a search for the guest's forms at a vacancy with the learned potential PET-MAD-S 1.6, which only proposes structures, 2 runs (108 atoms): 195 to 316 s each on 8 vCPUs (AMD EPYC)."]}